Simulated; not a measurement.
{"formula": "Ba2LaSbO6", "space_group": "C2/m", "property": "orbital make-up of the electronic states", "method": {"name": "r²SCAN, with Löwdin's projections of the states", "program": "our DFT code", "known_error": "In our tests on 61 crystals, our DFT code and VASP agreed within 0.05 eV on a centre and 1 point on a share nine times in ten, but another choice of orbitals often changes a share by 10 to 60% of itself, and typically moves a centre by 0.1 eV, or by 0.3 for an early metal's d and 0.7 for a metal's p."}, "notes": ["Our DFT code projects the states on free atoms' orbitals, made orthogonal by Löwdin's method, and our own script averages over energy, so counts and shares are approximate.", "A shell's centre is the mean energy of the middle 80% of its filled states, over all its element's atoms, and its marks are the means around their 10% and 90% points. Its count includes its share of the bonds, so a formally empty shell has one too.", "What a shell has below the lowest energy that is counted, as in the 2s bands of N, O and F, is left out, so its count can be short.", "Energies are from the valence-band top, and states are counted down to −12 eV, or −17 for Ba 5p and Sb 5s. A shell may have gaps between its marks, so its centre is a mean and needn't be a level. Weight in a distant band can pull a mark far out, and the centre too.", "The shares of the highest filled and the lowest empty state are means over any states that are degenerate with them. Those within 0.3 eV can differ, since a flatter band nearby can outweigh that state.", "The rest of the states lies in shells that aren't named, such as most elements' outer s, or in no orbital, as between the atoms. Most metals' empty p shells aren't projected on, so their neighbours' counts and shares take in part of that weight.", "The empty d shell of Ba is projected on for the shares, and not for the counts.", "The d shells of Ba and La are wide enough to take in part of the neighbours' states, so their weight in the filled states can be too high.", "The f shell of La is empty in the free atom, so its count is mixed in from other states, and its weight in the filled states depends much on the projection.", "r²SCAN puts the empty f levels of La too low, so their share of the lowest empty states can be too high.", "These states are calculated without spin–orbit coupling, which would split Ba 5p and Sb 5p.", "The remaining notes are on the crystal's structure and ground state.", "The gap in r²SCAN is typically 20 to 30% too narrow, by our tests."], "structure": {"cell": {"a": 10.554, "b": 6.095, "c": 6.152, "beta": 125.24}, "sites": [["Ba", "4i", 0.2481, 0, 0.7441], ["La", "2a", 0, 0, 0], ["Sb", "2d", 0, 0.5, 0.5], ["O", "4i", 0.2721, 0, 0.2139], ["O", "8j", 0.0312, 0.2689, 0.3045]], "relaxed_in": "r²SCAN", "starting_structure": "a guess, made by putting other elements into a known structure and scaling its cell"}, "values": {"filled_shells": {"Ba 5p": {"electrons_per_atom": 5.9, "centre_eV": -10.72, "lower_mark_eV": -10.9, "upper_mark_eV": -10.4}, "La 5d": {"electrons_per_atom": 1.4, "centre_eV": -2.2, "lower_mark_eV": -6.7, "upper_mark_eV": -0.9}, "La 4f": {"electrons_per_atom": 0.3, "centre_eV": -1.17, "lower_mark_eV": -3.7, "upper_mark_eV": -0.4}, "Sb 5s": {"electrons_per_atom": 0.7, "centre_eV": -6.77, "lower_mark_eV": -9.4, "upper_mark_eV": -6.5}, "Sb 5p": {"electrons_per_atom": 1.1, "centre_eV": -3.62, "lower_mark_eV": -4.0, "upper_mark_eV": -3.0}, "O 2p": {"electrons_per_atom": 5.1, "centre_eV": -1.41, "lower_mark_eV": -3.9, "upper_mark_eV": -0.3}}, "shares_within_0.3_eV_of_the_valence_band_top_percent": {"O 2p": 94, "Ba 5d": 2, "La 4f": 1, "the rest": 3}, "shares_within_0.3_eV_of_the_conduction_band_bottom_percent": {"Sb 5s": 32, "O 2p": 22, "La 5d": 21, "Ba 5d": 4, "La 4f": 4, "the rest": 18}, "shares_of_the_highest_filled_state_percent": {"O 2p": 96, "Ba 5d": 2, "La 5d": 1, "the rest": 1}, "shares_of_the_lowest_empty_state_percent": {"Sb 5s": 35, "La 5d": 28, "O 2p": 20, "Ba 5d": 5, "the rest": 12}}, "ground_state": {"method": "r²SCAN", "program": "our DFT code", "energy_above_hull_meV_per_atom": 0, "magnetic_order": "none"}, "notes_on_the_results": {"notes": ["The highest energy at which Ba 5p holds most of the states is −10.58 eV, and the next band begins 3.35 eV above that.", "The remaining notes are on the crystal's structure and ground state.", "The crystal's relaxation began in space group P2_1/c with 20 atoms in the primitive cell, and ended within 0.03 Å of the higher symmetry of space group C2/m."]}, "run_times": {"this_property": ["Our DFT code, r²SCAN single point with density of states, 2 runs (10 atoms, 6×6×6 k-mesh, 13×13×13 k-mesh for the density of states): 33 to 53 s each on 16 vCPUs.", "Of these, the runs added for the analysis of the shells (methods run: r²SCAN) used 8.8 vCPU-minutes.", "Of these, the runs added for the analysis of the band edges (methods run: r²SCAN) used 14 vCPU-minutes.", "A calculation may also rest on runs that weren't added for it."]}}